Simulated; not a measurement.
{"material": "R-3 CrBr₃(0001) on P6₃/mmc WS₂(0001)", "family": "junctions of semiconductors and insulators", "design": {"substrate": "WS2", "film": "CrBr3", "fit": 1}, "method": "One abrupt interface between two stoichiometric slabs in vacuum, at 0 K, with the film strained to the substrate. Indices are on the axes of each space group's standard setting. Each crystal was relaxed beforehand in r²SCAN+rVV10 in VASP. The learned potential PET-MAD ranked its faces and endings, and with D3 chose the arrangement, and but for magnetic metals and some other magnets set the film's thinning and inner displacements and each slab's far face, which DFT holds as they are. r²SCAN+rVV10 in our DFT code (PAW, 480 eV, dipole correction) relaxed up to 6 Å on each side of the interface, and the same atoms of each slab alone, for up to three pairs of endings. The values are those of the pair with the highest work of separation less the cost of its two cuts, which is the potential's less what the bare slabs gain in DFT. Band edges are those of the unstrained bulk crystals in HSE06, plus any spin–orbit shift from r²SCAN in VASP, lined up by the atoms' potentials in each slab's middle, and followed to the interface along any field there.", "check_against_measurements": {"summary": "The valence offsets were compared with published measurements on 103 pairs, whatever face was measured, and the conduction offsets on 40, many of them derived from measured gaps. They were 0.91 and 0.93 eV off (root mean square). Half of the valence offsets were within 0.38 eV, but 19 missed by over 1 eV, and the worst by 3.9 eV. Sorted afterwards, those with a face that is said to be made neutral by a partly filled plane, or with a warning of a field, did no better than predicting no change, and those with a gap of over 6 eV were about 1.2 eV off. The work and the dipole are unchecked. About a fifth of the library was added after this comparison: most of its magnets, ordered alloys and semimetals, every crystal of over 24 atoms, and those with Pr, Nd or a noble gas.", "properties": {"valence offset": {"bar": "missed, with a mean error in a change of 0.92 eV, against a bar of 0.35 and 1.76 for predicting no change", "least_change_taken_as_resolved": "0.95 eV"}, "conduction offset": {"bar": "missed, with a mean error in a change of 0.70 eV, against a bar of 0.35 and 1.42 for predicting no change", "least_change_taken_as_resolved": "0.95 eV"}}}, "known_limit": "Our DFT code often warns that a k-mesh, which is shifted off Γ, lacks the crystal's symmetry. For 107 bulk crystals with that warning, the HSE06 gaps were within 0.1 eV of VASP's. Its effect on the slabs is untested.", "warnings": ["HSE06 can miss a magnet's gap by over 1 eV. It makes those of iron(III)'s and chromium(III)'s oxides too wide, and those of manganese(II)'s compounds too narrow.", "Nothing tests how far the two crystals would react in time, or whether this interface could be grown. Other faces, endings or oxygen contents can give very different values."], "substrate": {"formula": "WS2", "space_group": "P6_3/mmc", "lattice_lengths_A": [3.167, 3.167, 12.419], "face": "(0001)", "cells_in_the_ending": 1, "outer_planes_before_relaxing": "S, W at 1.6 Å", "on_the_relaxed_bare_face": "each element's outermost atom lies at a depth of 0.0 Å for S and 1.6 Å for W", "hse06_gap_eV": 1.5, "r2scan_rvv10_gap_without_spin_orbit_coupling_eV": 1.11, "spin_orbit_coupling_included": true, "bare_ionisation_energy_eV": 5.46, "bare_electron_affinity_eV": 3.95}, "film": {"formula": "CrBr3", "space_group": "R-3", "lattice_lengths_A": [6.324, 6.324, 18.365], "face": "(0001)", "cells_in_the_ending": 1, "outer_planes_before_relaxing": "Br₃, Cr₂ at 1.4 Å, Br₃ at 2.9 Å", "on_the_relaxed_bare_face": "each element's outermost atom lies at a depth of 0.0 Å for Br and 1.4 Å for Cr", "note": "The lattice lengths are the unstrained crystal's, and the bare levels the strained film's.", "hse06_gap_eV": 3.0, "r2scan_rvv10_gap_without_spin_orbit_coupling_eV": 2.02, "spin_orbit_coupling_included": true, "bare_ionisation_energy_eV": 7.46, "bare_electron_affinity_eV": 4.45}, "fit": "1 cell of CrBr₃(0001) on 4 of WS₂(0001), with [11-20] along [11-20], in 34.8 Å² and 72 atoms; the film is strained by +0.2% and +0.2% in the plane and −0.2% along its normal", "values": {"valence_offset_eV": -2.03, "conduction_offset_eV": -0.53, "work_of_separation_J_per_m2": 0.26, "shortest_distance_across_A": 3.54, "interface_dipole_eV": -0.03, "alignment": "staggered (type II), with the lower conduction edge in CrBr₃ and the higher valence edge in WS₂"}, "standard_errors": {}, "definitions": {"valence_offset_eV": "The film's valence edge less the substrate's.", "conduction_offset_eV": "The film's conduction edge less the substrate's.", "work_of_separation_J_per_m2": "The energy to part the interface into two relaxed slabs, with the film still strained.", "shortest_distance_across_A": "The shortest distance between an atom of the substrate and one of the film.", "interface_dipole_eV": "How far joining raises the film's levels against the substrate's, from where a common vacuum level puts them."}, "search": ["the learned potential PET-MAD, with D3's dispersion, relaxed 32 placings, and has a work of separation of 0.27 J/m² for this one", "WS₂ ends, before relaxing and in one cell of its face, in S, W at 1.6 Å", "CrBr₃ ends, before relaxing and in one cell of its face, in Br₃, Cr₂ at 1.4 Å, Br₃ at 2.9 Å", "the potential has no spin, and was given Al in place of Cr", "in the search, magnetic CrBr₃ kept its bulk's structure throughout"], "other_endings": [], "bonding": "shortest distance across 3.54 Å (Br–S, the film's atom first); contacts within 1.17 times their covalent radii and 0.7 Å of both atoms' shortest: none", "magnetism": ["bulk CrBr₃ is ferromagnetic, with 3.0 µB on Cr and 3.0 µB for each formula unit, which came lowest from 8 collinear starts in VASP's r²SCAN before it was relaxed, though another nearly ties with it; longer and non-collinear orders weren't tried, and the real crystal's may differ", "in our DFT code's spheres, which differ from VASP's, its magnetic atoms nearest the interface have 2.8 µB on Cr, against 2.8 µB on Cr at the bare face; inside the slab they have 2.8 µB on Cr", "CrBr₃'s spin–orbit shifts are for one arbitrary direction of its spins", "with spins started as in the bulk, the joined cell has 18.0 µB, and its parts 18.0"], "moments_of_the_structures_atoms_bohr_magnetons": [-0.0, 0.0, -0.0, -0.0, 0.0, 0.0, -0.0, 0.0, 0.0, -0.0, -0.0, -0.0, 0.0, 0.0, 0.0, -0.0, 0.0, 0.0, 0.0, 0.0, 0.0, -0.0, -0.0, -0.0, -0.0, 0.0, 0.0, -0.0, 0.0, 0.0, -0.0, -0.0, 0.0, 0.0, 0.0, -0.0, 0.0, 0.0, -0.0, 0.0, 0.0, 0.0, -0.0, 0.0, 0.0, -0.0, 0.0, -0.0, -0.04, -0.04, -0.04, 2.85, 2.85, -0.04, -0.04, -0.04, -0.04, -0.04, -0.04, 2.85, 2.85, -0.04, -0.04, -0.04, -0.04, -0.04, -0.04, 2.85, 2.85, -0.04, -0.04, -0.04], "structure": {"cell_A": [[6.335, 0.0, 0.0], [-3.167, 5.486, 0.0], [0.0, 0.0, 53.76]], "symbols": "S W S S W S S W S S W S S W S S W S S W S S W S S W S S W S S W S S W S S W S S W S S W S S W S Br Br Br Cr Cr Br Br Br Br Br Br Cr Cr Br Br Br Br Br Br Cr Cr Br Br Br", "substrate_atoms": 48, "positions_from_the_learned_potential_A": [[1.58, 0.91, 6.81], [-0.0, 1.83, 8.37], [1.58, 0.91, 9.93], [-0.0, 1.83, 12.98], [1.58, 0.91, 14.55], [-0.0, 1.83, 16.11], [1.58, 0.91, 19.19], [-0.0, 1.83, 20.75], [1.58, 0.91, 22.32], [-0.0, 1.83, 25.36], [1.58, 0.92, 26.93], [0.0, 1.83, 28.49], [0.0, 3.66, 6.81], [-1.58, 4.57, 8.37], [0.0, 3.66, 9.93], [-1.58, 4.57, 12.98], [-0.0, 3.66, 14.55], [-1.58, 4.57, 16.11], [-0.0, 3.66, 19.19], [-1.58, 4.57, 20.75], [-0.0, 3.66, 22.32], [-1.59, 4.58, 25.36], [-0.0, 3.66, 26.93], [-1.59, 4.57, 28.49], [4.75, 0.91, 6.81], [3.17, 1.83, 8.37], [4.75, 0.91, 9.93], [3.17, 1.83, 12.98], [4.75, 0.91, 14.55], [3.17, 1.83, 16.11], [4.75, 0.91, 19.19], [3.17, 1.83, 20.75], [4.75, 0.91, 22.32], [3.16, 1.83, 25.36], [4.75, 0.92, 26.93], [3.16, 1.83, 28.5], [3.17, 3.66, 6.81], [1.58, 4.57, 8.37], [3.17, 3.66, 9.93], [1.58, 4.57, 12.98], [3.17, 3.66, 14.55], [1.58, 4.57, 16.11], [3.17, 3.66, 19.19], [1.58, 4.57, 20.75], [3.17, 3.66, 22.32], [1.58, 4.58, 25.36], [3.16, 3.66, 26.93], [1.58, 4.58, 28.49], [1.01, 1.76, 46.95], [4.18, 0.14, 46.95], [4.01, 3.7, 46.95], [3.07, 1.87, 45.53], [6.23, 0.04, 45.52], [1.96, 0.14, 44.09], [5.12, 1.77, 44.09], [2.13, 3.69, 44.09], [1.01, 5.42, 40.84], [-2.15, 3.79, 40.84], [0.84, 1.87, 40.84], [6.23, 0.04, 39.41], [-0.1, 3.69, 39.41], [1.96, 3.8, 37.98], [-1.22, 5.43, 37.98], [-1.04, 1.86, 37.98], [4.18, 3.59, 34.73], [1.02, 1.96, 34.73], [4.01, 0.04, 34.73], [-0.1, 3.69, 33.3], [3.07, 1.87, 33.3], [5.12, 1.97, 31.87], [1.95, 3.6, 31.87], [2.13, 0.03, 31.87]], "relaxed_positions_A": [[1.58, 0.91, 6.81], [-0.0, 1.83, 8.37], [1.58, 0.91, 9.93], [0.0, 1.83, 12.98], [1.58, 0.91, 14.55], [0.0, 1.83, 16.11], [1.58, 0.91, 19.19], [0.0, 1.83, 20.75], [1.58, 0.91, 22.32], [-0.0, 1.83, 25.37], [1.58, 0.92, 26.93], [0.0, 1.83, 28.5], [0.0, 3.66, 6.81], [-1.58, 4.57, 8.37], [0.0, 3.66, 9.93], [-1.58, 4.57, 12.98], [0.0, 3.66, 14.55], [-1.58, 4.57, 16.11], [0.0, 3.66, 19.19], [-1.58, 4.57, 20.75], [0.0, 3.66, 22.32], [-1.59, 4.57, 25.37], [-0.0, 3.66, 26.93], [-1.59, 4.57, 28.5], [4.75, 0.91, 6.81], [3.17, 1.83, 8.37], [4.75, 0.91, 9.93], [3.17, 1.83, 12.98], [4.75, 0.91, 14.55], [3.17, 1.83, 16.11], [4.75, 0.91, 19.19], [3.17, 1.83, 20.75], [4.75, 0.91, 22.32], [3.16, 1.83, 25.37], [4.75, 0.92, 26.93], [3.16, 1.83, 28.5], [3.17, 3.66, 6.81], [1.58, 4.57, 8.37], [3.17, 3.66, 9.93], [1.58, 4.57, 12.98], [3.17, 3.66, 14.55], [1.58, 4.57, 16.11], [3.17, 3.66, 19.19], [1.58, 4.57, 20.75], [3.17, 3.66, 22.32], [1.58, 4.58, 25.37], [3.16, 3.66, 26.93], [1.58, 4.58, 28.49], [1.01, 1.76, 46.95], [4.18, 0.14, 46.95], [4.01, 3.7, 46.95], [3.07, 1.87, 45.52], [6.23, 0.04, 45.52], [1.96, 0.14, 44.09], [5.12, 1.77, 44.09], [2.13, 3.69, 44.09], [1.01, 5.42, 40.84], [-2.15, 3.79, 40.84], [0.84, 1.87, 40.84], [6.23, 0.04, 39.41], [-0.1, 3.69, 39.41], [1.96, 3.8, 37.98], [-1.22, 5.43, 37.98], [-1.04, 1.86, 37.98], [4.18, 3.59, 34.73], [1.01, 1.96, 34.73], [4.01, 0.04, 34.73], [-0.1, 3.69, 33.3], [3.07, 1.87, 33.3], [5.12, 1.97, 31.87], [1.95, 3.59, 31.87], [2.13, 0.04, 31.87]], "largest_force_eV_per_A": 0.025}, "run_times": ["structure search with the learned potential PET-MAD and D3 (72 atoms): 84 s on 16 vCPUs (AMD EPYC).", "r²SCAN+rVV10 potentials and edges of a bulk crystal in our DFT code, 2 runs (6 to 8 atoms): 7 to 20 s each on 16 vCPUs (AMD EPYC, Intel Xeon).", "HSE06 band edges of a bulk crystal in our DFT code, 2 runs (6 to 8 atoms): 10 to 19 s each on 16 vCPUs (AMD EPYC).", "r²SCAN+rVV10 relaxation of a slab in our DFT code, 3 runs (24 to 72 atoms): 30 to 369 s each on 16 vCPUs (Intel Xeon).", "r²SCAN+rVV10 single point of a slab in our DFT code, 3 runs (24 to 72 atoms): 17 to 131 s each on 16 vCPUs (Intel Xeon)."]}